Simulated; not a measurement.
{"material": "R-3m Bi₂Te₃(0001) on Cmc2₁ Ag₅SbS₄(010)", "family": "junctions of semiconductors and insulators", "design": {"substrate": "Ag5SbS4", "film": "Bi2Te3", "fit": 1}, "method": "One abrupt interface between two stoichiometric slabs in vacuum, at 0 K, with the film strained to the substrate. Indices are on the axes of each space group's standard setting. Each crystal was relaxed beforehand in r²SCAN+rVV10 in VASP. The learned potential PET-MAD ranked its faces and endings, and with D3 chose the arrangement, and but for magnetic metals and some other magnets set the film's thinning and inner displacements and each slab's far face, which DFT holds as they are. r²SCAN+rVV10 in our DFT code (PAW, 480 eV, dipole correction) relaxed up to 6 Å on each side of the interface, and the same atoms of each slab alone, for up to three pairs of endings. The values are those of the pair with the highest work of separation less the cost of its two cuts, which is the potential's less what the bare slabs gain in DFT. Band edges are those of the unstrained bulk crystals in HSE06, plus any spin–orbit shift, lined up by the atoms' potentials in each slab's middle, and followed to the interface along any field there. The spin–orbit shifts of Bi₂Te₃ are HSE06's own, on that build. They're how far the whole zone's edges move, against the mean potential, when the coupling is turned on. The spin–orbit shifts of Ag₅SbS₄ are from r²SCAN in VASP.", "check_against_measurements": {"summary": "The valence offsets were compared with published measurements on 103 pairs, whatever face was measured, and the conduction offsets on 40, many of them derived from measured gaps. They were 0.91 and 0.93 eV off (root mean square). Half of the valence offsets were within 0.38 eV, but 19 missed by over 1 eV, and the worst by 3.9 eV. Sorted afterwards, those with a face that is said to be made neutral by a partly filled plane, or with a warning of a field, did no better than predicting no change, and those with a gap of over 6 eV were about 1.2 eV off. The work and the dipole are unchecked. About a fifth of the library was added after this comparison: most of its magnets, ordered alloys and semimetals, every crystal of over 24 atoms, and those with Pr, Nd or a noble gas.", "properties": {"valence offset": {"bar": "missed, with a mean error in a change of 0.92 eV, against a bar of 0.35 and 1.76 for predicting no change", "least_change_taken_as_resolved": "0.95 eV"}, "conduction offset": {"bar": "missed, with a mean error in a change of 0.70 eV, against a bar of 0.35 and 1.42 for predicting no change", "least_change_taken_as_resolved": "0.95 eV"}}}, "known_limit": "Our DFT code often warns that a k-mesh, which is shifted off Γ, lacks the crystal's symmetry. For 107 bulk crystals with that warning, the HSE06 gaps were within 0.1 eV of VASP's. Its effect on the slabs is untested.", "warnings": ["Nothing tests how far the two crystals would react in time, or whether this interface could be grown. Other faces, endings or oxygen contents can give very different values."], "caution": "Some of these results are doubtful; see the notes after them.", "substrate": {"formula": "Ag5SbS4", "space_group": "Cmc2_1", "lattice_lengths_A": [7.787, 12.319, 8.581], "face": "(010)", "cells_in_the_ending": 1, "outer_planes_before_relaxing": "S₂, Sb at 0.8 Å, Ag₃ at 1.3 Å, Ag₂ at 2.1 Å", "on_the_relaxed_bare_face": "each element's outermost atom lies at a depth of 0.0 Å for S, 0.7 Å for Sb and 1.2 Å for Ag", "hse06_gap_eV": 1.48, "r2scan_rvv10_gap_without_spin_orbit_coupling_eV": 1.01, "spin_orbit_coupling_included": true, "bare_ionisation_energy_eV": 6.3, "bare_electron_affinity_eV": 4.82}, "film": {"formula": "Bi2Te3", "space_group": "R-3m", "lattice_lengths_A": [4.393, 4.393, 31.582], "face": "(0001)", "cells_in_the_ending": 1, "outer_planes_before_relaxing": "Te, Bi at 1.7 Å", "on_the_relaxed_bare_face": "each element's outermost atom lies at a depth of 0.0 Å for Te and 1.7 Å for Bi", "note": "The lattice lengths are the unstrained crystal's, and the bare levels the strained film's.", "hse06_gap_eV": 0.08, "r2scan_rvv10_gap_without_spin_orbit_coupling_eV": 0.72, "spin_orbit_coupling_included": true, "bare_ionisation_energy_eV": 5.33, "bare_electron_affinity_eV": 5.24}, "fit": "4 cells of Bi₂Te₃(0001) on 1 of Ag₅SbS₄(010), with [10-10] along [100], in 66.8 Å² and 140 atoms; the film is strained by +2.3% and −2.3% in the plane and +0.1% along its normal", "values": {"valence_offset_eV": 0.69, "conduction_offset_eV": -0.7, "work_of_separation_J_per_m2": 0.25, "shortest_distance_across_A": 3.4, "interface_dipole_eV": -0.28, "alignment": "straddling (type I), with the lower conduction edge in Bi₂Te₃ and the higher valence edge in Bi₂Te₃"}, "standard_errors": {}, "definitions": {"valence_offset_eV": "The film's valence edge less the substrate's.", "conduction_offset_eV": "The film's conduction edge less the substrate's.", "work_of_separation_J_per_m2": "The energy to part the interface into two relaxed slabs, with the film still strained.", "shortest_distance_across_A": "The shortest distance between an atom of the substrate and one of the film.", "interface_dipole_eV": "How far joining raises the film's levels against the substrate's, from where a common vacuum level puts them."}, "search": ["the learned potential PET-MAD, with D3's dispersion, relaxed 32 placings, and has a work of separation of 0.26 J/m² for this one", "Ag₅SbS₄ ends, before relaxing and in one cell of its face, in S₂, Sb at 0.8 Å, Ag₃ at 1.3 Å, Ag₂ at 2.1 Å", "Bi₂Te₃ ends, before relaxing and in one cell of its face, in Te, Bi at 1.7 Å"], "other_endings": [], "bonding": "shortest distance across 3.40 Å (Te–S, the film's atom first); contacts within 1.17 times their covalent radii and 0.7 Å of both atoms' shortest: none", "structure": {"cell_A": [[7.787, 0.0, 0.0], [0.0, 8.581, 0.0], [0.0, 0.0, 69.12]], "symbols": "S S Sb Ag Ag Ag Ag Ag S S S S Ag Ag Ag Ag Ag Sb S S S S Sb Ag Ag Ag Ag Ag S S S S Ag Ag Ag Ag Ag Sb S S S S Sb Ag Ag Ag Ag Ag S S S S Ag Ag Ag Ag Ag Sb S S S S Sb Ag Ag Ag Ag Ag S S S S Ag Ag Ag Ag Ag Sb S S Te Bi Te Bi Te Te Bi Te Bi Te Te Bi Te Bi Te Te Bi Te Bi Te Te Bi Te Bi Te Te Bi Te Bi Te Te Bi Te Bi Te Te Bi Te Bi Te Te Bi Te Bi Te Te Bi Te Bi Te Te Bi Te Bi Te Te Bi Te Bi Te", "substrate_atoms": 80, "positions_from_the_learned_potential_A": [[1.81, 5.19, 6.85], [5.96, 5.19, 6.86], [7.78, 3.81, 7.59], [3.88, 4.4, 8.06], [1.42, 7.13, 8.29], [6.36, 7.13, 8.3], [2.39, 1.2, 9.43], [5.39, 1.19, 9.43], [3.89, 7.45, 9.44], [7.79, 0.29, 9.5], [7.78, 4.6, 10.0], [3.89, 3.06, 10.14], [5.35, 5.65, 10.55], [2.44, 5.65, 10.54], [6.37, 3.01, 11.4], [1.41, 3.01, 11.41], [3.89, 8.3, 11.8], [7.79, 7.98, 11.88], [5.98, 0.87, 12.68], [1.81, 0.87, 12.68], [5.7, 5.16, 13.08], [2.09, 5.16, 13.08], [3.89, 3.68, 13.85], [0.0, 4.24, 14.18], [5.31, 7.24, 14.44], [2.47, 7.24, 14.44], [6.3, 1.4, 15.2], [1.48, 1.4, 15.2], [0.0, 7.35, 15.57], [3.89, 0.31, 15.77], [3.89, 4.6, 16.15], [0.0, 3.06, 16.35], [1.48, 5.69, 16.72], [6.3, 5.69, 16.72], [2.47, 2.94, 17.48], [5.31, 2.94, 17.48], [0.0, 8.53, 17.74], [3.89, 7.97, 18.07], [2.09, 0.87, 18.84], [5.7, 0.87, 18.84], [1.81, 5.16, 19.24], [5.98, 5.16, 19.24], [0.0, 3.68, 20.01], [3.89, 4.24, 20.34], [1.42, 7.24, 20.6], [6.37, 7.24, 20.6], [2.41, 1.4, 21.36], [5.38, 1.4, 21.36], [3.89, 7.35, 21.73], [0.0, 0.31, 21.93], [0.0, 4.6, 22.31], [3.89, 3.06, 22.51], [5.38, 5.69, 22.88], [2.41, 5.69, 22.88], [6.37, 2.94, 23.64], [1.42, 2.94, 23.64], [3.89, 8.53, 23.9], [0.0, 7.97, 24.23], [5.98, 0.87, 25.0], [1.81, 0.87, 25.0], [5.7, 5.16, 25.4], [2.09, 5.16, 25.4], [3.89, 3.7, 26.21], [7.79, 4.02, 26.31], [5.29, 7.31, 26.65], [2.46, 7.3, 26.68], [6.35, 1.41, 27.52], [1.46, 1.44, 27.5], [7.77, 7.34, 27.87], [3.9, 0.36, 28.01], [3.88, 4.59, 28.6], [0.01, 3.19, 28.68], [1.49, 5.52, 28.71], [6.25, 5.55, 28.71], [2.46, 2.86, 29.83], [5.32, 2.89, 29.81], [0.0, 0.03, 29.96], [3.92, 8.02, 30.33], [2.09, 0.8, 31.12], [5.72, 0.86, 31.13], [5.01, 1.49, 62.27], [6.34, 3.63, 60.56], [7.7, 1.49, 58.5], [5.16, 1.49, 56.46], [6.48, 3.63, 54.74], [7.68, 1.49, 51.72], [1.22, 3.63, 50.0], [6.43, 3.63, 47.96], [7.75, 1.49, 45.92], [1.29, 3.63, 44.2], [6.38, 3.63, 41.18], [7.71, 1.49, 39.46], [5.21, 1.5, 37.43], [6.5, 3.67, 35.34], [0.08, 1.53, 33.72], [5.01, 5.78, 62.27], [6.34, 7.92, 60.56], [7.7, 5.78, 58.5], [5.16, 5.78, 56.46], [6.48, 7.92, 54.74], [7.68, 5.78, 51.72], [1.22, 7.92, 50.0], [6.43, 7.92, 47.96], [7.75, 5.78, 45.92], [1.29, 7.92, 44.2], [6.38, 7.92, 41.18], [7.71, 5.78, 39.46], [5.16, 5.79, 37.44], [6.56, 7.92, 35.4], [0.07, 5.81, 33.59], [1.12, 3.64, 62.27], [2.45, 5.78, 60.56], [3.8, 3.63, 58.5], [1.26, 3.63, 56.46], [2.59, 5.78, 54.74], [3.78, 3.63, 51.72], [5.11, 5.78, 50.0], [2.54, 5.78, 47.96], [3.86, 3.63, 45.92], [5.18, 5.78, 44.2], [2.49, 5.78, 41.18], [3.81, 3.63, 39.46], [1.25, 3.61, 37.45], [2.61, 5.72, 35.36], [3.95, 3.61, 33.59], [1.12, 7.93, 62.27], [2.45, 1.49, 60.56], [3.8, 7.93, 58.5], [1.26, 7.92, 56.46], [2.59, 1.49, 54.74], [3.78, 7.92, 51.72], [5.11, 1.49, 50.0], [2.54, 1.49, 47.96], [3.86, 7.92, 45.92], [5.18, 1.49, 44.2], [2.49, 1.49, 41.18], [3.81, 7.92, 39.46], [1.32, 7.92, 37.44], [2.62, 1.51, 35.39], [3.99, 7.87, 33.8]], "relaxed_positions_A": [[1.81, 5.19, 6.85], [5.96, 5.19, 6.86], [7.78, 3.81, 7.59], [3.88, 4.4, 8.06], [1.42, 7.13, 8.29], [6.36, 7.13, 8.3], [2.39, 1.2, 9.43], [5.39, 1.19, 9.43], [3.89, 7.45, 9.44], [7.79, 0.29, 9.5], [7.78, 4.6, 10.0], [3.89, 3.06, 10.14], [5.35, 5.65, 10.55], [2.44, 5.65, 10.54], [6.37, 3.01, 11.4], [1.41, 3.01, 11.41], [3.89, 8.3, 11.8], [7.79, 7.98, 11.88], [5.98, 0.87, 12.68], [1.81, 0.87, 12.68], [5.7, 5.16, 13.08], [2.09, 5.16, 13.08], [3.89, 3.68, 13.85], [0.0, 4.24, 14.18], [5.31, 7.24, 14.44], [2.47, 7.24, 14.44], [6.3, 1.4, 15.2], [1.48, 1.4, 15.2], [0.0, 7.35, 15.57], [3.89, 0.31, 15.77], [3.89, 4.6, 16.15], [0.0, 3.06, 16.35], [1.48, 5.69, 16.72], [6.3, 5.69, 16.72], [2.47, 2.94, 17.48], [5.31, 2.94, 17.48], [0.0, 8.53, 17.74], [3.89, 7.97, 18.07], [2.09, 0.87, 18.84], [5.7, 0.87, 18.84], [1.81, 5.16, 19.24], [5.98, 5.16, 19.24], [0.0, 3.68, 20.01], [3.89, 4.24, 20.34], [1.42, 7.24, 20.6], [6.37, 7.24, 20.6], [2.41, 1.4, 21.36], [5.38, 1.4, 21.36], [3.89, 7.35, 21.73], [0.0, 0.31, 21.93], [0.0, 4.6, 22.31], [3.89, 3.06, 22.51], [5.38, 5.69, 22.88], [2.41, 5.69, 22.88], [6.37, 2.94, 23.64], [1.42, 2.94, 23.64], [3.89, 8.53, 23.9], [0.0, 7.97, 24.23], [5.98, 0.87, 25.0], [1.81, 0.87, 25.0], [5.7, 5.16, 25.4], [2.09, 5.16, 25.4], [3.89, 3.7, 26.2], [7.79, 4.01, 26.3], [5.29, 7.3, 26.65], [2.46, 7.29, 26.69], [6.34, 1.39, 27.57], [1.47, 1.41, 27.56], [7.78, 7.33, 27.87], [3.9, 0.36, 28.0], [3.88, 4.61, 28.58], [0.0, 3.21, 28.68], [1.48, 5.51, 28.7], [6.26, 5.54, 28.7], [2.48, 2.89, 29.85], [5.29, 2.91, 29.82], [-0.01, 0.08, 29.95], [3.92, 8.03, 30.35], [2.07, 0.82, 31.09], [5.73, 0.88, 31.1], [5.02, 1.49, 62.3], [6.35, 3.63, 60.59], [7.7, 1.49, 58.52], [5.17, 1.48, 56.49], [6.49, 3.63, 54.77], [7.69, 1.49, 51.74], [1.22, 3.63, 50.03], [6.44, 3.63, 47.99], [7.76, 1.48, 45.95], [1.3, 3.63, 44.23], [6.39, 3.63, 41.2], [7.71, 1.48, 39.49], [5.21, 1.5, 37.42], [6.5, 3.66, 35.37], [0.07, 1.53, 33.74], [5.02, 5.78, 62.3], [6.35, 7.92, 60.59], [7.7, 5.78, 58.52], [5.17, 5.77, 56.49], [6.49, 7.92, 54.77], [7.69, 5.78, 51.74], [1.22, 7.92, 50.03], [6.44, 7.92, 47.99], [7.76, 5.77, 45.95], [1.3, 7.92, 44.23], [6.39, 7.92, 41.2], [7.71, 5.77, 39.49], [5.16, 5.79, 37.45], [6.56, 7.91, 35.42], [0.08, 5.79, 33.61], [1.12, 3.63, 62.3], [2.46, 5.78, 60.59], [3.81, 3.63, 58.52], [1.27, 3.63, 56.49], [2.6, 5.77, 54.77], [3.79, 3.63, 51.74], [5.12, 5.77, 50.03], [2.55, 5.77, 47.99], [3.87, 3.63, 45.95], [5.19, 5.77, 44.23], [2.49, 5.78, 41.2], [3.82, 3.63, 39.49], [1.26, 3.61, 37.44], [2.62, 5.72, 35.38], [3.96, 3.62, 33.61], [1.12, 7.92, 62.3], [2.46, 1.49, 60.59], [3.81, 7.92, 58.52], [1.27, 7.92, 56.49], [2.6, 1.48, 54.77], [3.79, 7.92, 51.74], [5.12, 1.48, 50.03], [2.55, 1.48, 47.99], [3.87, 7.92, 45.95], [5.19, 1.48, 44.23], [2.49, 1.49, 41.2], [3.82, 7.92, 39.49], [1.31, 7.91, 37.43], [2.61, 1.51, 35.4], [3.98, 7.87, 33.79]], "largest_force_eV_per_A": 0.042}, "notes_on_the_results": {"warnings": ["Spin–orbit coupling may close or invert Bi₂Te₃'s gap, so its edges may be out by a few tenths of an eV.", "The comparison with measurements had no search of the whole zone, and took every spin–orbit shift from r²SCAN, so it doesn't test how the edges of Bi₂Te₃ are found here."]}, "run_times": ["structure search with the learned potential PET-MAD and D3 (140 atoms): 211 s on 16 vCPUs (AMD EPYC).", "r²SCAN+rVV10 potentials and edges of a bulk crystal in our DFT code, 2 runs (5 to 20 atoms): 7 to 12 s each on 16 vCPUs (AMD EPYC).", "HSE06 band edges of a bulk crystal in our DFT code (20 atoms): 11 s on 60 vCPUs (AMD EPYC).", "HSE06 band edges of a bulk crystal in our DFT code (5 atoms): 10 s on 16 vCPUs (AMD EPYC).", "r²SCAN+rVV10 relaxation of a slab in our DFT code, 3 runs (60 to 140 atoms): 41 to 181 s each on 16 vCPUs (AMD EPYC).", "r²SCAN+rVV10 single point of a slab in our DFT code (140 atoms): 163 s on 60 vCPUs (AMD EPYC).", "r²SCAN+rVV10 single point of a slab in our DFT code, 2 runs (60 to 80 atoms): 68 to 80 s each on 16 vCPUs (AMD EPYC).", "HSE06 band edges of Ag₅SbS₄, at listed points and over the zone, in our DFT code (20 atoms): 28 s on 16 vCPUs (AMD EPYC).", "HSE06 band edges of Bi₂Te₃, at listed points and over the zone, in our DFT code (5 atoms): 14 s on 16 vCPUs (AMD EPYC).", "HSE06 band edges of Bi₂Te₃ over the zone, without and with spin–orbit coupling, each started from r²SCAN, in our DFT code (5 atoms): 174 s on 16 vCPUs (Intel Xeon)."]}